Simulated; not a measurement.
{"property": "segregation of a dopant, solute or vacancy to a planar fault", "host": "Re", "host_structure": "hcp", "fault": "I2 stacking fault on (0 0 0 1)", "guest": "a vacancy of Re", "series": ["Guests on sites of Re at the I2 stacking fault on (0 0 0 1) in hcp Re"], "definition": "A segregation energy is that of the cell with the guest at a site, less that with it at the reference, 12.3 Å from the fault's middle. A negative one means that the fault binds the guest.", "method": "r²SCAN, with plane waves and PAW, in a fixed periodic cell of 144 sites, in which the faults lie 27 Å apart and the guest 9.6 Å from its images. The learned potential PET-MAD, which knows no charge, relaxed 15 starts, with the guest or its neighbours pushed off each site. r²SCAN relaxed every atom, from each ideal site, keeping each start's symmetry. The plane waves faded out smoothly about a cutoff of 420 eV, with Gaussian smearing of 0.2 eV, and energies are taken to zero width. It was relaxed on 4×4×1 k-points, and its energy is on 7×7×2. The DFT code's search for lower electronic states ran on each final structure, on the coarser mesh, and included magnetic ones. PBEsol and RPBE repeated the main sites as single points on r²SCAN's structures, at 330 and 330 eV. The structures were scaled by 0.997 for PBEsol and 1.009 for RPBE, which brings the pure host to that functional's own volume. There is no spin–orbit coupling, and no vibration or temperature. Neighbours are listed out to 3.34 Å, or to 1.22 times the nearest one's distance if that is more.", "known_errors": "These segregation energies haven't been checked against measurements. Wider or longer cells, or denser k-meshes, moved the energies of ten substitutional solutes in nonmagnetic elemental metals by 0.005 eV (5%) on average, and at most by 0.02. Larger cells weren't tried in compounds. A search with three times the starts and no symmetry changed one of 13 cases drawn at random, none of them an interstitial, by over 0.01 eV. That was Ni in TiN, by 0.06, which can leave its site in several directions. A metal's expansion is an estimate, corrected by the finer mesh's stress and a guessed stiffness, and can differ by 0.05 Å from its relaxed structure's.", "doubts": ["Some of these results are doubtful; see the notes after them."], "segregation_energy_on_the_site_nearest_the_fault's_middle_eV": {"r2SCAN": -0.047, "PBEsol": -0.002, "RPBE": -0.018}, "agreement": "A method is within 0.01 of zero, so the sign is unsure. They span 0.045, or 201% of their mean size.", "lowest_site_near_the_fault": {"height_ang": -3.36, "segregation_energy_eV": {"r2SCAN": -0.052, "PBEsol": -0.018, "RPBE": -0.038}}, "sites": [{"height_ang": -1.11, "segregation_energy_eV": {"r2SCAN": -0.047, "PBEsol": -0.002, "RPBE": -0.018}, "r2SCAN": {"without_the_guest": {"stacking": "cubic", "neighbours_ang": "3 Re at 2.731, 9 Re at 2.759", "bader_charge_e": -0.03}, "neighbours_ang": "3 Re at 2.687, 3 Re at 2.702, 6 Re at 2.755", "segregation_on_the_coarser_mesh_eV": -0.058}}, {"height_ang": -3.36, "segregation_energy_eV": {"r2SCAN": -0.052, "PBEsol": -0.018, "RPBE": -0.038}, "r2SCAN": {"without_the_guest": {"stacking": "hexagonal", "neighbours_ang": "3 Re at 2.728, 9 Re at 2.759", "bader_charge_e": 0.03}, "neighbours_ang": "1 Re at 2.655, 2 Re at 2.662, 3 Re at 2.747, 6 Re at 2.758", "segregation_on_the_coarser_mesh_eV": -0.062}}, {"height_ang": -5.58, "segregation_energy_eV": {"r2SCAN": 0.019}, "r2SCAN": {"without_the_guest": {"stacking": "hexagonal", "neighbours_ang": "3 Re at 2.728, 3 Re at 2.749, 6 Re at 2.759", "bader_charge_e": 0.0}, "neighbours_ang": "2 Re at 2.683, 4 Re at 2.689, 4 Re at 2.754, 2 Re at 2.759", "segregation_on_the_coarser_mesh_eV": 0.018}}, {"height_ang": -10.04, "segregation_energy_eV": {"r2SCAN": 0.02}, "r2SCAN": {"without_the_guest": {"stacking": "hexagonal", "neighbours_ang": "3 Re at 2.735, 3 Re at 2.747, 6 Re at 2.759", "bader_charge_e": 0.0}, "neighbours_ang": "1 Re at 2.675, 3 Re at 2.681, 2 Re at 2.690, 4 Re at 2.750, 2 Re at 2.760", "segregation_on_the_coarser_mesh_eV": 0.022}}, {"height_ang": -12.28, "role": "the reference", "stands_at_eV": 0.0, "r2SCAN": {"without_the_guest": {"stacking": "hexagonal", "neighbours_ang": "3 Re at 2.735, 3 Re at 2.747, 6 Re at 2.759", "bader_charge_e": 0.0}, "neighbours_ang": "1 Re at 2.673, 3 Re at 2.680, 2 Re at 2.692, 4 Re at 2.750, 2 Re at 2.760"}}], "relaxation_volume_at_the_reference_from_the_cell's_pressure_r2SCAN_ang3": -4.6, "clean_fault_r2SCAN": {"energy_mJ_per_m2": 201, "expansion_along_the_normal_ang": 0.01, "volume_for_each_site_ang3": 14.71}, "perfect_crystal_r2SCAN": {"space_group": "P6_3/mmc (194)", "unstrained_cell_to_which_the_indices_refer": {"a_ang": 2.759, "b_ang": 2.759, "c_ang": 4.461, "alpha": 90.0, "beta": 90.0, "gamma": 120.0}, "bulk_modulus_at_fixed_shape_and_sites_GPa": 387}, "structures_r2SCAN": {"about": "The atoms are those nearest the guest, in Å from it, with z along the fault's normal.", "cell_ang": [[8.276, -4.778, 0.0], [0.0, 9.557, 0.0], [-1.379, -0.796, 26.776]], "at_a_height_of_-1.11_ang": ["Re -1.333 -0.770 -2.199", "Re 0.003 1.543 -2.201", "Re 1.337 -0.768 -2.201", "Re 0.003 -1.578 2.192", "Re -1.365 0.791 2.192", "Re 1.368 0.790 2.194", "Re 1.377 -2.385 -0.026", "Re -1.377 2.385 -0.026", "Re -1.379 -2.385 -0.029", "Re 1.378 2.387 -0.028", "Re 2.756 0.000 -0.028", "Re -2.755 -0.002 -0.029", "Re -2.740 -1.582 2.198", "Re 2.745 -1.581 2.198", "Re 0.003 3.168 2.198", "Re 0.002 -3.197 -2.241", "Re -2.768 1.601 -2.241", "Re 2.773 1.601 -2.243", "Re -0.002 -0.001 -4.577", "Re -1.382 -0.797 4.446", "Re -0.003 1.593 4.462", "Re 1.378 -0.798 4.462", "Re 4.129 2.384 0.023", "Re 0.000 -4.768 0.022", "Re -4.129 2.384 0.022", "Re -1.381 -3.999 2.222", "Re 1.381 -3.998 2.222", "Re -2.773 3.195 2.222", "Re -4.154 0.804 2.222", "Re -1.373 3.989 -2.250"], "at_the_reference": ["Re 1.344 0.776 -2.177", "Re -0.004 -1.556 -2.182", "Re -1.349 0.775 -2.182", "Re 1.345 0.777 2.186", "Re -0.005 -1.560 2.194", "Re -1.354 0.776 2.194", "Re 1.347 -2.396 0.000", "Re -1.401 2.365 0.000", "Re -1.340 -2.401 0.000", "Re -2.749 0.040 0.000", "Re 1.415 2.369 0.000", "Re 2.759 0.041 0.000", "Re 2.757 -1.594 -2.213", "Re -0.002 3.185 -2.213", "Re 2.756 -1.594 2.221", "Re -0.003 3.184 2.221", "Re -2.766 -1.597 -2.213", "Re -2.765 -1.596 2.221", "Re 0.000 0.000 4.535", "Re 0.002 0.001 -4.551", "Re -4.126 -2.382 0.008", "Re 2.762 3.185 -2.224", "Re 4.139 0.799 -2.224", "Re 1.373 -3.987 -2.223", "Re -2.766 3.183 -2.223", "Re 0.003 4.772 0.007", "Re 1.376 -3.987 2.233", "Re 4.134 -2.383 0.007", "Re -2.765 3.185 2.233", "Re -1.379 -3.987 2.235"]}, "notes_on_the_results": {"doubts": ["The two farthest sites differ by 0.020 eV, or 38% of the largest energy near the fault, so the reference is that uncertain."]}, "run_times": ["r²SCAN relaxation of the perfect crystal, in the DFT code (2 atoms): 23 s on 8 vCPUs (AMD EPYC).", "r²SCAN relaxation of a fault, with single points of it and of the perfect crystal, in the DFT code (12 atoms): 305 s on 16 vCPUs (AMD EPYC).", "a search of a guest's sites and forms on the learned potential PET-MAD (144 atoms): 60 s on 16 vCPUs (AMD EPYC).", "r²SCAN runs of the wide cell without a guest, in the DFT code, 2 runs (144 atoms): 224 to 672 s each on 16 vCPUs (AMD EPYC, Intel Xeon 6975P-C).", "r²SCAN relaxation and single point of a guest at one site, in the DFT code, 5 runs (143 atoms): 2,627 to 4,482 s each on 16 vCPUs (AMD EPYC, Intel Xeon, Intel Xeon 6975P-C).", "PBEsol search for the perfect crystal's volume, in the DFT code (2 atoms): 11 s on 8 vCPUs (AMD EPYC).", "PBEsol single points on r²SCAN's structures, in the DFT code, 3 runs (143 atoms): 837 to 1,929 s each on 16 vCPUs (AMD EPYC, Intel Xeon 6975P-C, Intel Xeon Platinum 8375C).", "RPBE search for the perfect crystal's volume, in the DFT code (2 atoms): 14 s on 8 vCPUs (AMD EPYC).", "RPBE single points on r²SCAN's structures, in the DFT code, 3 runs (143 atoms): 922 to 1,540 s each on 16 vCPUs (AMD EPYC 9755, Intel Xeon 6975P-C)."]}